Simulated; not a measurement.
{"title": "Ordered monolayers of R–SH (R = butyl) on bare anatase TiO₂(101)", "method": "Plane-wave PAW DFT in VASP 6.6.1, at 0 K with no vibrations. rev-vdW-DF2 relaxed the structures, and r²SCAN+rVV10, optB88-vdW and BEEF-vdW are single points on those. The three vdW-DFs use VASP's recommended PAW datasets at 500 eV, and r²SCAN+rVV10 harder ones at 600 eV. The single points have real-space projectors, a dipole correction and on a metal a finer mesh of k-points than the relaxations. Smearing is Gaussian, of 0.15 eV on a metal and otherwise 0.03, and energies are extrapolated to none. At each density, rigid molecules with extended chains were packed from random starts, the learned potential PET-MAD-S with D3 relaxed and varied the best of those, and DFT relaxed the lowest few. The free molecule is the lowest of up to four conformers, with its chain extended. A second search on the potential began from the lowest arrangements of the heads and their protons that it had found with ethyl tails. Where a layer seemed to lie too high it had a further start, which was built from a like layer with another tail or on a like face, or came from a longer search on the potential.", "known_errors": "This kind of calculation missed our marks against measured monolayers, each of which was compared at its measured density, or else at the one with the lowest energy per molecule. For 33 layers the change of work function was off by 0.5 to 0.6 eV (69 to 87%, by the functional), mostly too negative, which is about as poor as guessing one value. Only 8 of those were measured from a clean face, and there rev-vdW-DF2 was off by 0.4 eV (56%). The tilts of 22 were off by 23° (109%), mostly too large. The thicknesses of 13 were off by 18%, and the densities of 18 by 19%, both mostly too small. The energies are unchecked. A second, harder search of 55 random layers found a packing over 0.1 eV lower for 3 of them, by up to 0.3 eV (16%). It moved their changes of work function, which depend strongly on the packing, by about 0.14 eV (12%) on average, and by up to 1.6 eV. Finer k-points moved 16 layers' energies by at most 0.02 eV (0.3% on average). The layer is a perfect crystal with at most three molecules in its cell, on a flat face. So small a cell can space the heads unevenly, which overstates a layer's crowding. A real layer has disordered chains, domains and pinholes, and may rebuild the face, as thiolates do on Cu, Ag and Au by binding adatoms. The search started from the stated form of the head, with acidic protons free to move, so another form may be lower. No barrier to forming the layer, or to its falling apart, was calculated. The energies leave out the entropy that a gas loses on binding, and any solvent, so they don't by themselves say which density forms. ", "face": {"name": "bare anatase TiO₂(101)", "made": "The slab was cut from the bulk crystal, with 4 corrugated layers, of which the lowest is held. Its back is bare and relaxed. It keeps the lattice constants of r²SCAN+rVV10, and was relaxed again in each layer's own cell."}, "molecule": {"formula": "C₄H₁₀S", "smiles": "SCCCC", "R": "butyl"}, "equation": "R–SH → RS* + H*", "notation": "* marks what is on the face, and a negative energy is downhill from the clean face and the gas. The H* is on one of the face's anions. A tilt is from the face's normal, and the thickness runs from the clean face's highest atom to each molecule's highest, both other than H, and is averaged over the cell's molecules. The change of work function is that of the vacuum level over the face, against that under the slab. It leaves out band bending.", "layers": [{"molecules_per_nm²": 5.17, "area_per_molecule_Å²": 19.3, "molecules_in_the_cell": 2, "k_points": "3×3", "energy_of_the_equation_per_molecule_eV": {"rev-vdW-DF2": -1.01, "r²SCAN+rVV10": -1.13, "optB88-vdW": -1.21, "BEEF-vdW": -0.59}, "energy_per_area_in_rev-vdW-DF2_eV_per_nm²": -5.2, "change_of_work_function_eV": {"rev-vdW-DF2": -1.38, "r²SCAN+rVV10": -1.35, "optB88-vdW": -1.39, "BEEF-vdW": -1.33}, "tilt_of_each_tail_degrees": [25, 18], "thickness_Å": 6.4, "gauche_bonds_within_the_cell's_tails": 0, "each_molecule's_bonds_to_the_face_Å": ["S–Ti 2.73", "S–Ti 2.47"], "packings_relaxed_with_the_potential": 408, "DFT's_other_packings_above_it_eV_per_molecule": [0.04, 0.17], "notes_on_the_results": {"doubts": ["Protons moved as it relaxed. In each cell the molecules have given 1 to the face, where by the equation they give 2. The values are of the relaxed structure."]}}, {"molecules_per_nm²": 3.45, "area_per_molecule_Å²": 29.0, "molecules_in_the_cell": 2, "k_points": "2×3", "energy_of_the_equation_per_molecule_eV": {"rev-vdW-DF2": -1.06, "r²SCAN+rVV10": -1.13, "optB88-vdW": -1.27, "BEEF-vdW": -0.76}, "energy_per_area_in_rev-vdW-DF2_eV_per_nm²": -3.6, "change_of_work_function_eV": {"rev-vdW-DF2": -1.75, "r²SCAN+rVV10": -1.78, "optB88-vdW": -1.75, "BEEF-vdW": -1.74}, "tilt_of_each_tail_degrees": [48, 66], "thickness_Å": 4.7, "gauche_bonds_within_the_cell's_tails": 0, "each_molecule's_bonds_to_the_face_Å": ["S–Ti 2.76", "S–Ti 2.78"], "packings_relaxed_with_the_potential": 388, "DFT's_other_packings_above_it_eV_per_molecule": [0.05, 0.25, 0.29], "doubts": ["Some of these results are doubtful; see the notes after them."], "notes_on_the_results": {"doubts": ["Protons moved as it relaxed. In each cell the molecules have given none to the face, where by the equation they give 2. The values are of the relaxed structure."]}}, {"molecules_per_nm²": 2.58, "area_per_molecule_Å²": 38.7, "molecules_in_the_cell": 1, "k_points": "3×3", "energy_of_the_equation_per_molecule_eV": {"rev-vdW-DF2": -1.1, "r²SCAN+rVV10": -1.19, "optB88-vdW": -1.32, "BEEF-vdW": -0.82}, "energy_per_area_in_rev-vdW-DF2_eV_per_nm²": -2.9, "change_of_work_function_eV": {"rev-vdW-DF2": -1.33, "r²SCAN+rVV10": -1.36, "optB88-vdW": -1.34, "BEEF-vdW": -1.32}, "tilt_of_each_tail_degrees": [70], "thickness_Å": 3.7, "gauche_bonds_within_the_cell's_tails": 0, "each_molecule's_bonds_to_the_face_Å": ["S–Ti 2.72"], "packings_relaxed_with_the_potential": 167, "DFT's_other_packings_above_it_eV_per_molecule": [0.02, 0.28], "doubts": ["Some of these results are doubtful; see the notes after them."], "notes_on_the_results": {"doubts": ["Protons moved as it relaxed. In each cell the molecules have given none to the face, where by the equation they give 1. The values are of the relaxed structure."]}}], "between_the_densities": {"molecules_per_nm²_with_the_lowest_energy_per_molecule": {"rev-vdW-DF2": 2.58, "r²SCAN+rVV10": 2.58, "optB88-vdW": 2.58, "BEEF-vdW": 2.58}, "one_density_is_within_0.05_eV_of_the_lowest_in_every_method": true, "energy_of_each_added_molecule_eV": {"from 2.58 to 3.45 per nm²": {"rev-vdW-DF2": -0.9, "r²SCAN+rVV10": -1.0, "optB88-vdW": -1.1, "BEEF-vdW": -0.6}, "from 3.45 to 5.17 per nm²": {"rev-vdW-DF2": -0.9, "r²SCAN+rVV10": -1.1, "optB88-vdW": -1.1, "BEEF-vdW": -0.2}}, "note": "An added molecule's energy is a small difference between two layers, which magnifies their errors several times."}, "structure_of_one_layer": {"molecules_per_nm²": 5.17, "cell_Å": [[1.888, 5.124, 0.0], [-7.55, 0.0, 0.0], [0.0, 0.0, 36.0]], "atoms_Å": ["O -3.78 1.53 1.00 held", "Ti -3.78 3.12 1.88 held", "O -5.66 3.63 1.66 held", "O -3.78 5.08 2.40 held", "Ti -3.78 0.34 2.41 held", "O -3.78 2.17 3.38 held", "O -5.66 5.03 4.48", "Ti 0.00 1.65 5.32", "O -5.66 2.07 5.40", "O 0.00 3.57 5.99", "Ti -5.66 3.93 6.08", "O 0.01 0.63 6.89", "O -5.66 3.55 8.05", "Ti 0.01 0.22 8.81", "O -5.66 0.62 8.94", "O 0.01 2.11 9.52", "Ti -5.66 2.46 9.68", "O -5.63 4.31 10.43", "O -5.69 2.12 11.63", "Ti -5.68 3.95 12.31", "O 0.02 4.28 12.47", "O -0.00 0.66 13.16", "Ti -5.63 0.99 13.26", "O -5.58 2.86 14.01", "O -0.00 1.53 1.00 held", "Ti -0.00 3.12 1.88 held", "O -1.89 3.63 1.66 held", "O -0.00 5.08 2.40 held", "Ti -0.00 0.34 2.41 held", "O -0.00 2.17 3.38 held", "O -1.89 5.04 4.48", "Ti -3.77 1.65 5.33", "O -1.88 2.07 5.39", "O -3.77 3.57 5.98", "Ti -1.88 3.94 6.06", "O -3.78 0.63 6.89", "O -1.89 3.54 8.03", "Ti -3.77 0.21 8.85", "O -1.88 0.61 8.93", "O -3.77 2.09 9.55", "Ti -1.88 2.49 9.61", "O -1.88 4.29 10.41", "O -1.87 2.08 11.55", "Ti -1.85 3.89 12.41", "O -3.76 4.33 12.50", "O -3.75 0.66 13.12", "Ti -1.87 1.13 13.15", "O -1.87 2.81 13.92", "S -2.00 0.12 15.69", "C -2.46 1.64 16.60", "C -2.85 1.39 18.05", "C -3.22 2.70 18.75", "C -3.56 2.52 20.23", "H -3.26 2.13 16.04", "H -1.58 2.31 16.54", "H -3.71 0.69 18.07", "H -2.03 0.88 18.58", "H -2.39 3.41 18.64", "H -4.07 3.16 18.22", "H -4.36 1.77 20.36", "H -3.91 3.46 20.68", "H -2.69 2.17 20.80", "S -5.65 0.07 15.55", "C -6.27 1.43 16.61", "C -6.64 0.95 18.02", "C -7.02 2.11 18.95", "C -7.34 1.63 20.36", "H -7.13 1.90 16.11", "H -5.48 2.19 16.68", "H -7.47 0.22 17.95", "H -5.79 0.40 18.45", "H -6.19 2.84 18.97", "H -7.88 2.65 18.53", "H -8.17 0.92 20.37", "H -7.61 2.48 21.02", "H -6.47 1.13 20.82", "H -5.16 3.33 14.77", "H -1.41 4.81 15.59"]}, "run_times": ["rev-vdW-DF2 relaxation of a molecule in VASP, with the learned potential PET-MAD-S choosing the steps, 2 runs (15 atoms): 190 to 277 s each on 32 vCPUs (AMD EPYC).", "single points of a molecule in VASP, in rev-vdW-DF2, optB88-vdW, BEEF-vdW (15 atoms): 207 s on 32 vCPUs (Intel Xeon).", "single points of a molecule in VASP, in r²SCAN+rVV10 (15 atoms): 176 s on 32 vCPUs (Intel Xeon).", "search over packings with the learned potential PET-MAD-S and D3, 12 runs (66 to 102 atoms): 519 to 1,056 s each on 32 vCPUs (AMD EPYC, Intel Xeon).", "rev-vdW-DF2 relaxation in VASP, with the learned potential PET-MAD-S choosing the steps, 13 runs (63 to 102 atoms): 597 to 1,975 s each on 32 vCPUs (AMD EPYC, Intel Xeon).", "rev-vdW-DF2 relaxation in VASP, with the learned potential PET-MAD-S choosing the steps, 3 runs (48 atoms): 635 to 1,059 s each on 16 vCPUs (AMD EPYC).", "single points in VASP, in rev-vdW-DF2, optB88-vdW, BEEF-vdW, 4 runs (63 to 102 atoms): 527 to 823 s each on 32 vCPUs (AMD EPYC).", "single points in VASP, in r²SCAN+rVV10, 5 runs (48 to 102 atoms): 974 to 1,964 s each on 32 vCPUs (AMD EPYC).", "single points in VASP, in rev-vdW-DF2, with spin, 3 runs (63 to 102 atoms): 474 to 550 s each on 32 vCPUs (AMD EPYC, Intel Xeon).", "single points in VASP, in rev-vdW-DF2, optB88-vdW, BEEF-vdW (48 atoms): 740 s on 16 vCPUs (AMD EPYC).", "search over packings with the learned potential PET-MAD-S and D3, 6 runs (57 to 63 atoms): 219 to 407 s each on 16 vCPUs (AMD EPYC, Intel Xeon)."]}